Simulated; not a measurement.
{"formula": "RaPt2S4", "space_group": "P2_1/m", "property": "Bader charges", "method": {"name": "r²SCAN, with Bader's analysis of the density", "program": "our DFT code", "known_error": "In our tests on over 100 crystals, our DFT code's and VASP's mean charges of an element differed by 0.01 e in the median, and by about 0.3 e at most, in perchlorates, where our DFT code's match a calculation with all the electrons."}, "notes": ["Sites are numbered by element in the order of the structure's list, and are given only where an element's atoms differ by 0.05 e or more.", "A Bader charge is not an oxidation state: in a salt it's usually smaller, and in an alloy it also counts how the atoms share the space.", "Our own script averages the atoms' charges, and gives any maximum of the density on a bond between two like atoms of a non-metal or metalloid to those atoms.", "The values leave out spin–orbit coupling.", "The remaining notes are on the crystal's structure and ground state.", "Nearly all the compounds of Ra from which the hull is built are copies of like elements' compounds, so a missing competing phase is likelier than usual.", "The gap in r²SCAN is typically 20 to 30% too narrow, by our tests."], "values": {"mean_charges_e": {"Ra": 1.57, "Pt": 0.2, "S": -0.49}, "charges_of_unlike_sites_e": {"Pt1": 0.17, "Pt2": 0.23, "S1": -0.26, "S2": -0.66, "S3": -0.52}, "mean_basin_volumes_Å3": {"Ra": 30.4, "Pt": 21.8, "S": 22.3}}, "structure": {"cell": {"a": 6.939, "b": 6.956, "c": 7.227, "beta": 110.5}, "sites": [["Ra", "2e", 0.2737, 0.25, 0.4901], ["Pt", "2a", 0, 0, 0], ["Pt", "2e", 0.5086, 0.25, 0.0057], ["S", "2e", 0.0123, 0.25, 0.7901], ["S", "2e", 0.7829, 0.25, 0.5098], ["S", "4f", 0.3599, 0.4974, 0.1267]], "relaxed_in": "r²SCAN", "starting_structure": "a guess, made by putting other elements into another crystal's structure, with its cell estimated from like compounds, by learned potentials and a fit to DFT's volumes"}, "ground_state": {"method": "r²SCAN", "program": "our DFT code", "energy_above_hull_meV_per_atom": 0, "magnetic_order": "none"}, "run_times": {"this_property": ["Our DFT code, r²SCAN single point with Bader charges (14 atoms, 120 k-points): 68 s on 4 vCPUs (Intel Xeon)."]}}